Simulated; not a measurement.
{"series": "Adsorption of the hydrides of Si, P, S and Cl on hydroxylated β-Ga₂O₃(010), with 5.8 terminal OH and 5.8 bridging OH per nm²", "what_changes": "the element", "about": "These values are gathered from the members' own records, and the series may have further members that aren't given here. A pair of members is compared in the methods that have both. The methods disagree on it if two put it in opposite orders, each by more than any stated margin, and it's otherwise too close to tell if one is within that margin. Signs are counted likewise. A percentage is null where the mean size is within the margin. Agreement between methods doesn't show that they're right.", "quantities": [{"quantity": "adsorption energy, in eV", "methods_and_checks": ["Plane-wave PAW DFT, with one adsorbate in a periodic slab's cell. A learned potential proposed the poses, r²SCAN+rVV10 relaxed the best, and the other functionals took its lowest structure, which they relaxed again on metals and left as it was elsewhere, so another form may be lower in them. Each value is for the lowest structure found in which the adsorbate stays whole, counted from the clean slab and the free adsorbate, and is negative for binding. A member that reacted in every start, or in effect in its lowest structure, is missing. Reactions weren't searched for and no barrier was calculated, so a member with no remark on a lower product may be only metastable too. Members can also differ in their cell, as each one's coverage shows, and unlike surfaces in their slab's thickness and in how fully they're ended."], "members": [{"member": "SiH4", "note": "0.7 per nm²; no bond to the surface; counted from a metastable form of the clean slab; its class is unchecked against measurements", "r²SCAN+rVV10": -0.35, "rev-vdW-DF2": -0.26, "RPBE-D3": -0.27, "HSE06-D3": -0.37, "ωB97M-V": -0.37}, {"member": "PH3", "note": "0.7 per nm²; P partly bonded to the surface's Ga at 2.83 Å; counted from a metastable form of the clean slab; its class is unchecked against measurements", "r²SCAN+rVV10": -0.47, "rev-vdW-DF2": -0.35, "RPBE-D3": -0.34, "HSE06-D3": -0.5, "ωB97M-V": -0.45}, {"member": "H2S", "note": "0.7 per nm²; S partly bonded to the surface's Ga at 2.69 Å, hydrogen-bonded; counted from a metastable form of the clean slab; its class is unchecked against measurements", "r²SCAN+rVV10": -0.62, "rev-vdW-DF2": -0.51, "RPBE-D3": -0.52, "HSE06-D3": -0.59, "ωB97M-V": -0.52}, {"member": "HCl", "note": "0.7 per nm²; hydrogen-bonded; counted from a metastable form of the clean slab; the search also met a lower product of a reaction, at -1.44 eV in r²SCAN+rVV10; its class is unchecked against measurements", "r²SCAN+rVV10": -0.54, "rev-vdW-DF2": -0.48, "RPBE-D3": -0.48, "HSE06-D3": -0.53, "ωB97M-V": -0.41}], "agreement": {"margin": 0.05, "all methods": {"on_each_member's_sign": {"agree": 4, "disagree": 0}, "on_each_pair's_order": {"agree": 3, "disagree": 0, "too_close_to_tell": 3}}, "rev-vdW-DF2 against r²SCAN+rVV10": {"on_each_member's_sign": {"agree": 4, "disagree": 0}, "on_each_pair's_order": {"agree": 5, "disagree": 0, "too_close_to_tell": 1}, "mean_difference": 0.095, "mean_absolute_difference_as_percent_of_the_mean_size": 19.2, "mean_absolute_difference_in_changes_between_members_as_percent_of_their_mean_size": 22.7}, "RPBE-D3 against r²SCAN+rVV10": {"on_each_member's_sign": {"agree": 4, "disagree": 0}, "on_each_pair's_order": {"agree": 5, "disagree": 0, "too_close_to_tell": 1}, "mean_difference": 0.0925, "mean_absolute_difference_as_percent_of_the_mean_size": 18.7, "mean_absolute_difference_in_changes_between_members_as_percent_of_their_mean_size": 26.1}, "HSE06-D3 against r²SCAN+rVV10": {"on_each_member's_sign": {"agree": 4, "disagree": 0}, "on_each_pair's_order": {"agree": 5, "disagree": 0, "too_close_to_tell": 1}, "mean_difference": -0.0025, "mean_absolute_difference_as_percent_of_the_mean_size": 4.5, "mean_absolute_difference_in_changes_between_members_as_percent_of_their_mean_size": 23.9}, "ωB97M-V against r²SCAN+rVV10": {"on_each_member's_sign": {"agree": 4, "disagree": 0}, "on_each_pair's_order": {"agree": 4, "disagree": 0, "too_close_to_tell": 2}, "mean_difference": 0.0575, "mean_absolute_difference_as_percent_of_the_mean_size": 13.6, "mean_absolute_difference_in_changes_between_members_as_percent_of_their_mean_size": 60.2}}}]}